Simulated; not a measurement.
{"property": "local vibrational modes of a defect", "host": "silicon", "formula": "Si", "defect": "Bi on a site of Si paired with an interstitial C", "symbol": "Bi_Si–C_i", "charge": "+1", "space_group_of_the_host": "Fd-3m", "series": ["Local modes of an interstitial C paired with another defect, in silicon", "Local modes of Bi_Si–C_i in silicon, by charge", "Local modes of Bi_Si–C_i(+1) across hosts"], "method": "Every value is calculated by DFT, and not measured, in the plane-wave PAW program VASP 6.6.1, and is in the meta-GGA r²SCAN unless it's under another method's name. The cell has 216 sites, on the lattice of r²SCAN in our DFT code, with one mean-value k-point, a cutoff of 500 eV and the PAW files Bi_d_GW, C_GW_new and Si. Its charge has a uniform background, and its forces no correction for that. Each run began with a rough one in PBEsol, from neutral atoms, whose mismatch in charge can set off a BRMIX warning there. The form and spin that it starts from were the lowest at this charge in HSE06, in a search of many sites, shapes and spins in our DFT code, on an earlier build, in which this charge is stable for some Fermi levels. That leaves out states whose carrier spreads into the host's bands. Such a search misses a lower form in about 4% of cases. r²SCAN relaxed that start, and moved the light atom (C#1) by ±0.02 Å along three axes. The other force constants began as the perfect supercell's in r²SCAN, with guessed springs for new bonds. Those that a local mode needs were then calculated, by further moves along it, until at least 95% of it lay along calculated moves. That analysis is by our own code. To compare methods, r²SCAN, the screened hybrid HSE06 and the GGAs PBEsol and RPBE were each set to relax the defect in a cell of 64 sites with one k-point, and to move it there along the highest of those modes, up to three (only the highest of a degenerate set), allowing for a small change in their shape. All keep that one lattice. Each method's own would change its values. There is no dispersion term, spin–orbit coupling, temperature or zero-point expansion of the lattice.", "lab_check": "For modes of heavier atoms, r²SCAN passed a check against 45 measured lines in semiconductors, with none in an oxide. It found no mode for one. Its harmonic values of the rest were 2.0% off on average and 9% at worst, and its changes between defects in one host were 8% off, with the right sign in 269 of the 270 that were over 3%. HSE06 was about 2% off, and PBEsol and RPBE 3 to 4% too low. Over both H and heavier atoms, 45 isotope shifts were 4.6% off. Most of the measured lines were read in abstracts, reviews and tables, and no mode in a gap of the host's bands was among them.", "known_error": "In four defects in silicon, a 2×2×2 k-mesh changed the local modes in this cell by at most 1.3%. But it changed the two of H beside Pt by 6% and 25%, and H beside Ag didn't converge on it, so a defect with a deep level and a soft bond can be much further off. Harder PAW files at 950 eV changed 115 defects' modes by 0.5% on average and 7% at most. Moving every atom changed three defects' by at most 0.2%. A mode near a band's edge can count as local in one cell and not in another, and one can be missed if it's weakly localised, above all in a gap, or if it lies mostly on a displaced neighbour. Under 1,000 cm⁻¹ HSE06's values, which come from its forces, are now and then rough. ", "definitions": "A local mode here lies outside the perfect crystal's phonon bands (over 1% above their top, or in a gap and 2.5% clear of them), and has at least 30% of its kinetic energy on the light atoms and their neighbours. The defect's other atoms may have modes of their own, which are given apart, and only where they were calculated and lie over 2% above the bands. The point group is that of the atoms within about 3 Å of the defect, to 0.05 Å. Modes that it makes degenerate are given as one, at their mean, since the cell's shape and its k-points can split them, and can lower the point group too. Wavenumbers are harmonic unless they're called anharmonic, and are for each element's commonest isotope. Whether a mode shows in infrared absorption or Raman scattering isn't calculated. A light atom's force constants and own wavenumbers are with every other atom held, along its three principal axes, and aren't lines of a spectrum. Its quartiles are those of the wavenumbers among which its kinetic energy along that axis is shared once all atoms move. Inside the host's bands these are rough, since they rest mostly on the perfect crystal's force constants, and are no sharp lines. A small v is a vacancy.", "structure_in_r²SCAN": {"shape": "One Bi lies on a 4-fold site of Si, with 4 Si at 2.64 to 2.77 Å. One C lies between the sites, with 3 Si at 1.74 to 1.81 Å. Those two atoms are 3.88 Å apart.", "point_group": "Cs", "atoms_Å": {"C#1": "0.000 0.000 0.000", "Si#2": "0.133 -0.151 1.725", "Si#3": "1.147 -1.137 -0.712", "Si#4": "-1.227 1.230 -0.495", "Bi#5": "2.627 -2.636 1.081"}, "largest_force_left_eV/Å": 0.006}, "electrons_in_r²SCAN": {"net_spin_μB": 0, "least_gap_within_one_spin_at_the_k_point_eV": 0.55, "energies_of_other_net_spins_above_it_unrelaxed_with_64_sites_and_one_k_point_eV": {"2 μB": 0.42}}, "top_of_the_host's_phonon_bands_in_r²SCAN": "519 cm⁻¹, from the force constants of a perfect cell of 216 sites.", "local_modes": [{"r²SCAN_wavenumber_cm⁻¹": 995, "degeneracy": 1, "lies": "92% above the host's phonon bands", "shares_of_its_kinetic_energy": {"C#1": 0.81, "Si#3": 0.11, "Si#4": 0.07}, "moves_for_a_longest_of_1": {"C#1": "-0.71 0.71 0.04", "Si#3": "0.16 -0.15 -0.10", "Si#4": "0.13 -0.13 0.05"}, "changes_of_bonds_with_those_moves": {"C#1–Si#3": 1.17, "C#1–Si#4": -1.14}, "direction_of_C#1's_move": "2° from a ⟨110⟩ direction", "isotopes_in_r²SCAN": [{"change": "¹³C in place of ¹²C at C#1", "wavenumber_cm⁻¹": 963, "shift_cm⁻¹": -31.8}], "by_method_with_64_sites_and_one_k_point_cm⁻¹": {"r²SCAN": 1021, "HSE06": 1023, "PBEsol": 1013, "RPBE": 1010}, "methods'_range_as_%_of_their_mean": 1.3}, {"r²SCAN_wavenumber_cm⁻¹": 951, "degeneracy": 1, "lies": "83% above the host's phonon bands", "motion": "It mainly stretches Si#2–C#1.", "shares_of_its_kinetic_energy": {"C#1": 0.75, "Si#2": 0.23}, "moves_for_a_longest_of_1": {"C#1": "-0.02 0.04 -1.00", "Si#2": "0.02 -0.03 0.36", "Si#3": "-0.05 0.05 0.05", "Si#4": "0.04 -0.04 0.02"}, "changes_of_bonds_with_those_moves": {"C#1–Si#2": 1.36, "C#1–Si#3": -0.45, "C#1–Si#4": -0.38}, "direction_of_C#1's_move": "2° from a ⟨100⟩ direction", "isotopes_in_r²SCAN": [{"change": "¹³C in place of ¹²C at C#1", "wavenumber_cm⁻¹": 923, "shift_cm⁻¹": -27.8}, {"change": "³⁰Si in place of ²⁸Si at Si#2", "wavenumber_cm⁻¹": 944, "shift_cm⁻¹": -7.3}], "by_method_with_64_sites_and_one_k_point_cm⁻¹": {"r²SCAN": 947, "HSE06": 962, "PBEsol": 901, "RPBE": 914}, "methods'_range_as_%_of_their_mean": 6.6}, {"r²SCAN_wavenumber_cm⁻¹": 534, "degeneracy": 1, "lies": "3% above the host's phonon bands", "motion": "It's mostly a motion of other atoms, with under a tenth of its kinetic energy on C#1.", "shares_of_its_kinetic_energy": {"Si#3": 0.32, "Si#4": 0.29, "Si#2": 0.14}, "moves_for_a_longest_of_1": {"C#1": "0.13 -0.12 0.22", "Si#2": "0.01 -0.08 0.65", "Si#3": "0.54 -0.60 -0.59", "Si#4": "-0.66 0.63 -0.28"}, "changes_of_bonds_with_those_moves": {"C#1–Si#2": 0.42, "C#1–Si#3": 0.9, "C#1–Si#4": 1.19}, "by_method_with_64_sites_and_one_k_point_cm⁻¹": {"r²SCAN": 543, "HSE06": 549, "PBEsol": 530, "RPBE": 533}, "methods'_range_as_%_of_their_mean": 3.5}], "light_atoms_in_r²SCAN": [{"atom": "C#1", "neighbours_Å": {"Si#2": 1.737, "Si#3": 1.765, "Si#4": 1.807}, "principal_axes": [{"axis": "0.71 -0.71 -0.02", "force_constant_eV/Å²": 36.1, "own_wavenumber_cm⁻¹": 904, "quartiles_cm⁻¹": [990, 990, 990]}, {"axis": "0.01 -0.02 1.00", "force_constant_eV/Å²": 30.6, "own_wavenumber_cm⁻¹": 833, "quartiles_cm⁻¹": [530, 950, 950]}, {"axis": "0.71 0.71 0.01", "force_constant_eV/Å²": 1.46, "own_wavenumber_cm⁻¹": 182, "quartiles_cm⁻¹": [90, 170, 220]}]}], "bonds_by_method_with_64_sites_and_one_k_point_Å": {"mean from C#1 to Si#2 and Si#3": {"r²SCAN": 1.747, "HSE06": 1.745, "PBEsol": 1.761, "RPBE": 1.76}}, "host_crystal": {"primitive_cell_Å": ["0.0000 2.7221 -2.7221", "-2.7221 -2.7221 0.0000", "0.0000 2.7221 2.7221"], "supercell_matrices": {"216 sites": [[-3, -6, -3], [-3, 0, 3], [-3, 0, -3]], "64 sites": [[-2, -4, -2], [-2, 0, 2], [-2, 0, -2]]}}, "run_times": ["r²SCAN relaxation, force constants and local modes, in VASP, in the main cell (217 atoms): 3,289 s on 32 vCPUs (AMD EPYC).", "r²SCAN relaxation and displacements, in VASP, in the small cell (65 atoms): 357 s on 16 vCPUs (AMD EPYC).", "HSE06 relaxation and displacements, in VASP, in the small cell (65 atoms): 917 s on 16 vCPUs (Intel Xeon).", "PBEsol relaxation and displacements, in VASP, in the small cell (65 atoms): 275 s on 16 vCPUs (AMD EPYC).", "RPBE relaxation and displacements, in VASP, in the small cell (65 atoms): 228 s on 16 vCPUs (AMD EPYC).", "r²SCAN single point at another spin, in VASP, in the small cell (65 atoms): 100 s on 16 vCPUs (AMD EPYC)."]}